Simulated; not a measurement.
{"formula": "CaRh6Ge3Si", "space_group": "P-6m2", "property": "orbital make-up of the electronic states", "method": {"name": "r²SCAN, with Löwdin's projections of the states", "program": "our DFT code", "known_error": "In our tests on 61 crystals, our DFT code and VASP agreed within 0.05 eV on a centre and 1 point on a share nine times in ten, but another choice of orbitals often changes a share by 10 to 60% of itself, and typically moves a centre by 0.1 eV, or by 0.3 for an early metal's d and 0.7 for a metal's p."}, "notes": ["Our DFT code projects the states on free atoms' orbitals, made orthogonal by Löwdin's method, and our own script averages over energy, so counts and shares are approximate.", "A shell's centre is the mean energy of the middle 80% of its filled states, over all its element's atoms, and its marks are the means around their 10% and 90% points. Its count includes its share of the bonds, so a formally empty shell has one too.", "Energies are from the Fermi level, and states are counted down to −12 eV, or −17 for Ge 4s, Ge 4p and Si 3p. A shell may have gaps between its marks, so its centre is a mean and needn't be a level. Weight in a distant band can pull a mark far out, and the centre too.", "Densities of states are of both spins, and are converged to about 5%, except beside narrow peaks and in dips. Those at the Fermi level are averaged over about 0.1 eV, so beside a steep edge they take in its tail.", "The rest of the states lies in shells that aren't named, such as most elements' outer s, or in no orbital, as between the atoms. Most metals' empty p shells aren't projected on, so their neighbours' counts and shares take in part of that weight.", "The empty d shell of Ca is projected on for the shares, and not for the counts.", "The d shell of Ca is wide enough to take in part of the neighbours' states, so its weight at the Fermi level can be too high."], "values": {"filled_shells": {"Rh 4d": {"electrons_per_atom": 8.4, "centre_eV": -2.66, "lower_mark_eV": -5.1, "upper_mark_eV": -0.9}, "Ge 4s": {"electrons_per_atom": 1.4, "centre_eV": -9.23, "lower_mark_eV": -11.1, "upper_mark_eV": -4.4}, "Ge 4p": {"electrons_per_atom": 2.8, "centre_eV": -3.81, "lower_mark_eV": -6.5, "upper_mark_eV": -1.2}, "Si 3p": {"electrons_per_atom": 2.6, "centre_eV": -4.57, "lower_mark_eV": -6.0, "upper_mark_eV": -1.7}}, "states_at_the_fermi_level_per_eV_per_atom": 0.4, "mean_states_per_eV_per_atom_in_ranges_from_the_fermi_level": {"−1.5 to 0 eV": 0.95, "−0.3 to 0 eV": 0.45, "0 to 0.3 eV": 0.34, "0 to 1.5 eV": 0.34}, "shares_at_the_fermi_level_percent": {"Rh 4d": 75, "Ge 4p": 10, "Ca 3d": 4, "Ge 4s": 3, "Si 3p": 3, "the rest": 6}, "states_at_the_fermi_level_per_eV_per_atom_of_its_element": {"Ca 3d": 0.16, "Rh 4d": 0.54, "Ge 4s": 0.042, "Ge 4p": 0.15, "Si 3p": 0.11}}, "structure": {"cell": {"a": 7.123, "c": 3.785}, "sites": [["Ca", "1a", 0, 0, 0], ["Rh", "3j", 0.5311, 0.4689, 0], ["Rh", "3k", 0.2033, 0.7967, 0.5], ["Ge", "3k", 0.8032, 0.1968, 0.5], ["Si", "1c", "1/3", "2/3", 0]], "relaxed_in": "r²SCAN", "starting_structure": "a guess, made by putting other elements into another crystal's structure, and relaxing or resizing it with learned potentials"}, "ground_state": {"method": "r²SCAN", "program": "our DFT code", "energy_above_hull_meV_per_atom": 0, "magnetic_order": "none"}, "notes_on_the_results": {"notes": ["Within 1.5 eV of the Fermi level the density of states, per eV and atom and averaged over about 0.1 eV, is highest (1.80) at −1.30 eV. It stays above half of that from −2.23 to −0.78 eV, which reaches beyond those 1.5 eV. Within 1.5 eV of the Fermi level it is lowest (0.24) at +1.30 eV."]}, "run_times": {"this_property": ["Our DFT code, r²SCAN single point with density of states, 2 runs (11 atoms, 324 k-points, 2,057-point k-mesh for the density of states): 24 to 32 s each on 16 vCPUs (AMD EPYC).", "Of these, the runs added for the analysis of the shells (methods run: r²SCAN) used 6.4 vCPU-minutes.", "Of these, the runs added for the analysis of the Fermi level (methods run: r²SCAN) used 8.5 vCPU-minutes.", "A calculation may also rest on runs that weren't added for it."]}}